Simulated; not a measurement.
{"material": "P4/mmm FePt(100) on P6₃/mmc BN(0001)", "family": "metals on semiconductors and insulators", "design": {"substrate": "BN", "film": "FePt", "fit": 1}, "method": "One abrupt interface between two stoichiometric slabs in vacuum, at 0 K, with the film strained to the substrate. Indices are on the axes of each space group's standard setting. Each crystal was relaxed beforehand in r²SCAN+rVV10 in VASP. The learned potential PET-MAD ranked its faces and endings, and with D3 chose the arrangement, and but for magnetic metals and some other magnets set the film's thinning and inner displacements and each slab's far face, which DFT holds as they are. r²SCAN+rVV10 in our DFT code (PAW, 480 eV, dipole correction) relaxed up to 6 Å on each side of the interface, and the same atoms of each slab alone, for up to three pairs of endings. The values are those of the pair with the highest work of separation less the cost of its two cuts, which is the potential's less what the bare slabs gain in DFT. Band edges are those of the unstrained bulk crystals in HSE06, plus any spin–orbit shift from r²SCAN in VASP, lined up by the atoms' potentials in each slab's middle, and followed to the interface along any field there.", "check_against_measurements": {"summary": "The barriers were compared with published measurements on 249 pairs, whatever face was measured and with a pair's two barriers related by its measured gap, and were 0.45 eV off for electrons and 0.53 for holes (root mean square), with the largest misses on wide gaps. Their differences between two substrates under one metal beat predicting none, though for electrons only narrowly without the gaps of over 5 eV, but those between two metals on one substrate didn't: they were 0.44 eV off against 0.38, though 70% of those measured at 0.2 eV or more had the right sign. The works were compared with those of 62 pairs, mostly from liquid drops on ceramics or glass and then raised by 28% (the median by which the solid metals' calculated surface energies exceed their liquids' measured surface tensions), and were 0.76 J/m² too high on average, most of all on nitrides, SiC and diamond, and their differences were worse than predicting none (1.04 against 0.54 J/m²). The dipole is unchecked. Where two metals' barriers were calculated to differ by 0.65 eV or more, the measured difference was typically a third of that, so a ranking of metals is the calculation's, and may not hold in real contacts. The 25 electron barriers that were calculated at 0.6 eV or less, with 1.5 eV or more for holes, were 0.5 eV too low on average. About a fifth of the library was added after this comparison: most of its magnets, ordered alloys and semimetals, every crystal of over 24 atoms, and those with Pr, Nd or a noble gas. Eleven electron barriers with those metals, seven of them Cr's, were then 0.77 eV off, or 0.43 without Cr on BN, which was 2.2 eV too low. Three more were stopped unfinished.", "properties": {"electron barrier": {"bar": "missed, with an error in a change of substrate of 0.63 eV, against a bar of 0.40 and 1.31 for predicting no change", "least_change_taken_as_resolved": "0.65 eV"}, "hole barrier": {"bar": "missed, with an error in a change of substrate of 0.80 eV, against a bar of 0.40 and 1.71 for predicting no change", "least_change_taken_as_resolved": "0.8 eV"}}, "failed": {"a barrier's change between two metals on one substrate": "an error of 0.44 eV, against a bar of 0.40 and 0.38 for predicting no change", "work of separation": "an error in a change of 1.04 J/m², against a bar of 0.45 and 0.54 for predicting no change"}}, "known_limit": "Against measurements of liquid metals on crystals with a gap, this method's works of separation did worse than predicting no change. They are those of ideal, clean faces, and can be many times the measured ones, above all on diamond, SiC and nitrides.", "warnings": ["Nothing tests how far the two crystals would react in time, or whether this interface could be grown. Other faces, endings or oxygen contents can give very different values."], "substrate": {"formula": "BN", "space_group": "P6_3/mmc", "lattice_lengths_A": [2.502, 2.502, 6.471], "face": "(0001)", "cells_in_the_ending": 1, "outer_planes_before_relaxing": "BN, BN at 3.2 Å", "on_the_relaxed_bare_face": "each element's outermost atom lies at a depth of 0.0 Å for B and 0.0 Å for N", "hse06_gap_eV": 5.52, "r2scan_rvv10_gap_without_spin_orbit_coupling_eV": 4.72, "spin_orbit_coupling_included": false, "bare_ionisation_energy_eV": 6.58, "bare_electron_affinity_eV": 1.07}, "film": {"formula": "FePt", "space_group": "P4/mmm", "lattice_lengths_A": [2.727, 2.727, 3.709], "face": "(100)", "cells_in_the_ending": 1, "outer_planes_before_relaxing": "Pt, Fe at 1.4 Å, Pt at 2.7 Å", "on_the_relaxed_bare_face": "each element's outermost atom lies at a depth of 0.0 Å for Pt and 1.3 Å for Fe", "note": "The lattice lengths are the unstrained crystal's, and the bare levels the strained film's.", "bare_work_function_eV": 4.83}, "fit": "6 cells of FePt(100) on 11 of BN(0001), with [02-1] along [5-4-10], in 59.6 Å² and 192 atoms; the film is strained by +0.6% and −2.3% in the plane and +0.9% along its normal", "values": {"electron_barrier_eV": 2.18, "hole_barrier_eV": 3.34, "work_of_separation_J_per_m2": 0.7, "shortest_distance_across_A": 2.54, "interface_dipole_eV": 1.58}, "standard_errors": {}, "definitions": {"electron_barrier_eV": "The substrate's conduction edge less the Fermi level.", "hole_barrier_eV": "The Fermi level less the substrate's valence edge.", "work_of_separation_J_per_m2": "The energy to part the interface into two relaxed slabs, with the film still strained.", "shortest_distance_across_A": "The shortest distance between an atom of the substrate and one of the film.", "interface_dipole_eV": "How far joining raises the film's levels against the substrate's, from where a common vacuum level puts them."}, "search": ["the learned potential PET-MAD, with D3's dispersion, relaxed 32 placings of 2 pairs of endings, and has a work of separation of 0.49 J/m² for this one", "BN ends, before relaxing and in one cell of its face, in BN, BN at 3.2 Å", "FePt ends, before relaxing and in one cell of its face, in Pt, Fe at 1.4 Å, Pt at 2.7 Å", "FePt's (100) is (110) on the fcc-like axes that are often used for it", "the potential has no spin, and was given Cr in place of Fe", "in the search, ferromagnetic FePt kept its bulk's structure throughout"], "other_endings": ["in the same DFT with FePt ending in Fe, Pt at 1.4 Å, Fe at 2.7 Å, which ranks 0.05 J/m² behind: electron barrier 1.84 eV, hole barrier 3.68 eV, dipole +0.99 eV and work of separation 0.42 J/m², with a bare work function of 3.90 eV for FePt and Fe–N nearest across (its joined cell's furthest atom, of B, moved 0.32 Å)"], "bonding": "shortest distance across 2.54 Å (Pt–N, the film's atom first); contacts within 1.17 times their covalent radii and 0.7 Å of both atoms' shortest: none", "structure": {"cell_A": [[-1.251, 6.501, 0.0], [-8.758, -2.167, 0.0], [0.0, 0.0, 44.8]], "symbols": "B N B N B N B N B N B N B N B N B N B N B N B N B N B N B N B N B N B N B N B N B N B N B N B N B N B N B N B N B N B N B N B N B N B N B N B N B N B N B N B N B N B N B N B N B N B N B N B N B N B N B N B N B N B N B N B N B N B N B N B N B N B N B N B N B N B N Fe Pt Fe Pt Fe Pt Fe Pt Fe Pt Fe Pt Fe Pt Fe Pt Fe Pt Fe Pt Fe Pt Fe Pt Fe Pt Fe Pt Fe Pt Fe Pt Fe Pt Fe Pt Fe Pt Fe Pt Fe Pt Fe Pt Fe Pt Fe Pt Fe Pt Fe Pt Fe Pt Fe Pt Fe Pt Fe Pt", "substrate_atoms": 132, "positions_from_the_learned_potential_A": [[-7.49, 1.44, 6.53], [-6.24, 0.72, 6.53], [-6.27, 0.71, 9.85], [-7.52, 1.44, 9.85], [-7.51, 1.44, 13.22], [-6.26, 0.72, 13.22], [-6.26, 0.72, 16.46], [-7.51, 1.44, 16.46], [-7.51, 1.45, 19.81], [-6.26, 0.73, 19.8], [-6.28, 0.74, 23.19], [-7.53, 1.47, 23.2], [-8.74, 3.61, 6.53], [-7.49, 2.89, 6.53], [-7.52, 2.88, 9.85], [-8.77, 3.6, 9.85], [-8.76, 3.61, 13.22], [-7.51, 2.89, 13.22], [-7.51, 2.89, 16.46], [-8.76, 3.61, 16.46], [-8.76, 3.62, 19.81], [-7.51, 2.9, 19.8], [-7.53, 2.91, 23.22], [-8.78, 3.63, 23.24], [-4.99, 1.44, 6.53], [-3.74, 0.72, 6.53], [-3.76, 0.71, 9.85], [-5.01, 1.44, 9.85], [-5.0, 1.44, 13.22], [-3.75, 0.72, 13.22], [-3.75, 0.72, 16.46], [-5.0, 1.44, 16.46], [-5.01, 1.45, 19.8], [-3.76, 0.73, 19.8], [-3.78, 0.74, 23.17], [-5.03, 1.46, 23.12], [-6.24, 3.61, 6.53], [-4.99, 2.89, 6.53], [-5.01, 2.88, 9.85], [-6.27, 3.6, 9.85], [-6.26, 3.61, 13.22], [-5.0, 2.89, 13.22], [-5.0, 2.89, 16.46], [-6.26, 3.61, 16.46], [-6.26, 3.62, 19.8], [-5.01, 2.9, 19.8], [-5.03, 2.9, 23.22], [-6.28, 3.63, 23.17], [-6.24, -0.72, 6.53], [-6.24, 5.06, 6.53], [-6.27, 5.05, 9.85], [-6.27, -0.73, 9.85], [-6.26, -0.72, 13.22], [-6.26, 5.06, 13.22], [-6.26, 5.06, 16.46], [-6.26, -0.72, 16.46], [-6.26, -0.72, 19.8], [-6.26, 5.06, 19.8], [-6.28, 5.07, 23.16], [-6.28, -0.71, 23.13], [-2.49, 1.44, 6.53], [-1.23, 0.72, 6.53], [-1.26, 0.71, 9.85], [-2.51, 1.44, 9.85], [-2.5, 1.44, 13.22], [-1.25, 0.72, 13.22], [-1.25, 0.72, 16.46], [-2.5, 1.44, 16.46], [-2.51, 1.45, 19.8], [-1.26, 0.73, 19.81], [-1.28, 0.74, 23.3], [-2.54, 1.46, 23.21], [-3.74, 3.61, 6.53], [-2.49, 2.89, 6.53], [-2.51, 2.88, 9.85], [-3.76, 3.6, 9.85], [-3.75, 3.61, 13.22], [-2.5, 2.89, 13.22], [-2.5, 2.89, 16.46], [-3.75, 3.61, 16.46], [-3.76, 3.62, 19.8], [-2.51, 2.9, 19.81], [-2.54, 2.91, 23.23], [-3.78, 3.63, 23.18], [-3.74, -0.72, 6.53], [-3.74, 5.06, 6.53], [-3.76, 5.05, 9.85], [-3.76, -0.73, 9.85], [-3.75, -0.72, 13.22], [-3.75, 5.06, 13.22], [-3.75, 5.06, 16.46], [-3.75, -0.72, 16.46], [-3.76, -0.72, 19.8], [-3.76, 5.06, 19.8], [-3.78, 5.07, 23.28], [-3.78, -0.7, 23.17], [-8.74, -0.72, 6.53], [-7.49, -1.44, 6.53], [-7.52, -1.45, 9.85], [-8.77, -0.73, 9.85], [-8.76, -0.72, 13.22], [-7.51, -1.44, 13.22], [-7.51, -1.44, 16.46], [-8.76, -0.72, 16.46], [-8.76, -0.72, 19.81], [-7.51, -1.44, 19.81], [-7.53, -1.42, 23.22], [-8.78, -0.7, 23.23], [-1.23, 3.61, 6.53], [-8.74, 0.72, 6.53], [-8.77, 0.71, 9.85], [-1.26, 3.6, 9.85], [-1.25, 3.61, 13.22], [-8.76, 0.72, 13.22], [-8.76, 0.72, 16.46], [-1.25, 3.61, 16.46], [-1.26, 3.62, 19.81], [-8.76, 0.73, 19.81], [-8.78, 0.74, 23.28], [-1.28, 3.63, 23.28], [-2.49, 5.78, 6.53], [-1.23, 5.06, 6.53], [-1.26, 5.05, 9.85], [-2.51, 5.77, 9.85], [-2.5, 5.78, 13.22], [-1.25, 5.06, 13.22], [-1.25, 5.06, 16.46], [-2.5, 5.78, 16.46], [-2.51, 5.79, 19.81], [-1.26, 5.06, 19.81], [-1.28, 5.08, 23.27], [-2.52, 5.8, 23.24], [-4.0, 0.46, 38.27], [-6.19, -0.08, 36.9], [-4.0, 0.46, 35.52], [-6.19, -0.08, 34.14], [-4.0, 0.46, 32.77], [-6.19, -0.08, 31.39], [-4.0, 0.46, 30.01], [-6.19, -0.08, 28.64], [-4.0, 0.46, 27.26], [-6.19, -0.08, 25.88], [-2.96, 2.99, 38.27], [-5.15, 2.45, 36.9], [-2.96, 2.99, 35.52], [-5.15, 2.45, 34.14], [-2.96, 2.99, 32.77], [-5.15, 2.45, 31.39], [-2.96, 2.99, 30.01], [-5.15, 2.45, 28.64], [-2.96, 2.99, 27.26], [-5.15, 2.45, 25.88], [-6.3, 4.43, 38.27], [-8.49, 3.89, 36.9], [-6.3, 4.43, 35.52], [-8.49, 3.89, 34.14], [-6.3, 4.43, 32.77], [-8.49, 3.89, 31.39], [-6.3, 4.43, 30.01], [-8.49, 3.89, 28.64], [-6.3, 4.43, 27.26], [-8.49, 3.89, 25.88], [-8.38, -0.62, 38.27], [-1.82, 1.0, 36.9], [-8.38, -0.62, 35.52], [-1.82, 1.0, 34.14], [-8.38, -0.62, 32.77], [-1.82, 1.0, 31.39], [-8.38, -0.62, 30.01], [-1.82, 1.0, 28.64], [-8.38, -0.62, 27.26], [-1.82, 1.0, 25.88], [-7.34, 1.9, 38.27], [-0.77, 3.53, 36.9], [-7.34, 1.9, 35.52], [-0.77, 3.53, 34.14], [-7.34, 1.9, 32.77], [-0.77, 3.53, 31.39], [-7.34, 1.9, 30.01], [-0.77, 3.53, 28.64], [-7.34, 1.9, 27.26], [-0.77, 3.53, 25.88], [-1.92, 5.52, 38.27], [-4.11, 4.97, 36.9], [-1.92, 5.52, 35.52], [-4.11, 4.97, 34.14], [-1.92, 5.52, 32.77], [-4.11, 4.97, 31.39], [-1.92, 5.52, 30.01], [-4.11, 4.97, 28.64], [-1.92, 5.52, 27.26], [-4.11, 4.97, 25.88]], "relaxed_positions_A": [[-7.49, 1.44, 6.53], [-6.24, 0.72, 6.53], [-6.27, 0.71, 9.85], [-7.52, 1.44, 9.85], [-7.51, 1.44, 13.22], [-6.26, 0.72, 13.22], [-6.26, 0.72, 16.46], [-7.51, 1.44, 16.46], [-7.44, 1.48, 19.73], [-6.19, 0.76, 19.73], [-6.13, 0.82, 23.01], [-7.39, 1.53, 22.94], [-8.74, 3.61, 6.53], [-7.49, 2.89, 6.53], [-7.52, 2.88, 9.85], [-8.77, 3.6, 9.85], [-8.76, 3.61, 13.22], [-7.51, 2.89, 13.22], [-7.51, 2.89, 16.46], [-8.76, 3.61, 16.46], [-8.69, 3.65, 19.73], [-7.44, 2.93, 19.72], [-7.38, 2.97, 22.99], [-8.63, 3.69, 23.09], [-4.99, 1.44, 6.53], [-3.74, 0.72, 6.53], [-3.76, 0.71, 9.85], [-5.01, 1.44, 9.85], [-5.0, 1.44, 13.22], [-3.75, 0.72, 13.22], [-3.75, 0.72, 16.46], [-5.0, 1.44, 16.46], [-4.94, 1.48, 19.72], [-3.69, 0.76, 19.71], [-3.63, 0.8, 22.96], [-4.88, 1.53, 22.96], [-6.24, 3.61, 6.53], [-4.99, 2.89, 6.53], [-5.01, 2.88, 9.85], [-6.27, 3.6, 9.85], [-6.26, 3.61, 13.22], [-5.0, 2.89, 13.22], [-5.0, 2.89, 16.46], [-6.26, 3.61, 16.46], [-6.19, 3.65, 19.72], [-4.94, 2.93, 19.72], [-4.88, 2.98, 22.95], [-6.14, 3.7, 22.9], [-6.24, -0.72, 6.53], [-6.24, 5.06, 6.53], [-6.27, 5.05, 9.85], [-6.27, -0.73, 9.85], [-6.26, -0.72, 13.22], [-6.26, 5.06, 13.22], [-6.26, 5.06, 16.46], [-6.26, -0.72, 16.46], [-6.19, -0.68, 19.72], [-6.19, 5.1, 19.72], [-6.13, 5.14, 22.96], [-6.13, -0.63, 23.04], [-2.49, 1.44, 6.53], [-1.23, 0.72, 6.53], [-1.26, 0.71, 9.85], [-2.51, 1.44, 9.85], [-2.5, 1.44, 13.22], [-1.25, 0.72, 13.22], [-1.25, 0.72, 16.46], [-2.5, 1.44, 16.46], [-2.44, 1.48, 19.72], [-1.19, 0.76, 19.72], [-1.12, 0.8, 22.97], [-2.38, 1.52, 22.97], [-3.74, 3.61, 6.53], [-2.49, 2.89, 6.53], [-2.51, 2.88, 9.85], [-3.76, 3.6, 9.85], [-3.75, 3.61, 13.22], [-2.5, 2.89, 13.22], [-2.5, 2.89, 16.46], [-3.75, 3.61, 16.46], [-3.69, 3.65, 19.72], [-2.44, 2.93, 19.72], [-2.39, 2.97, 23.0], [-3.62, 3.7, 22.91], [-3.74, -0.72, 6.53], [-3.74, 5.06, 6.53], [-3.76, 5.05, 9.85], [-3.76, -0.73, 9.85], [-3.75, -0.72, 13.22], [-3.75, 5.06, 13.22], [-3.75, 5.06, 16.46], [-3.75, -0.72, 16.46], [-3.69, -0.68, 19.71], [-3.69, 5.1, 19.71], [-3.62, 5.14, 22.93], [-3.63, -0.64, 22.9], [-8.74, -0.72, 6.53], [-7.49, -1.44, 6.53], [-7.52, -1.45, 9.85], [-8.77, -0.73, 9.85], [-8.76, -0.72, 13.22], [-7.51, -1.44, 13.22], [-7.51, -1.44, 16.46], [-8.76, -0.72, 16.46], [-8.69, -0.68, 19.73], [-7.44, -1.41, 19.73], [-7.39, -1.35, 23.06], [-8.63, -0.64, 22.95], [-1.23, 3.61, 6.53], [-8.74, 0.72, 6.53], [-8.77, 0.71, 9.85], [-1.26, 3.6, 9.85], [-1.25, 3.61, 13.22], [-8.76, 0.72, 13.22], [-8.76, 0.72, 16.46], [-1.25, 3.61, 16.46], [-1.19, 3.65, 19.72], [-8.69, 0.76, 19.73], [-8.63, 0.8, 23.0], [-1.13, 3.69, 23.06], [-2.49, 5.78, 6.53], [-1.23, 5.06, 6.53], [-1.26, 5.05, 9.85], [-2.51, 5.77, 9.85], [-2.5, 5.78, 13.22], [-1.25, 5.06, 13.22], [-1.25, 5.06, 16.46], [-2.5, 5.78, 16.46], [-2.44, 5.82, 19.72], [-1.19, 5.1, 19.73], [-1.14, 5.14, 23.05], [-2.37, 5.86, 22.92], [-4.18, 0.36, 37.96], [-6.37, -0.18, 36.58], [-4.18, 0.36, 35.2], [-6.37, -0.18, 33.83], [-4.18, 0.36, 32.45], [-6.37, -0.18, 31.07], [-4.19, 0.37, 29.73], [-6.39, -0.18, 28.33], [-4.18, 0.34, 27.0], [-6.32, -0.22, 25.64], [-3.14, 2.89, 37.96], [-5.33, 2.35, 36.58], [-3.14, 2.89, 35.2], [-5.33, 2.35, 33.83], [-3.14, 2.89, 32.45], [-5.33, 2.35, 31.07], [-3.14, 2.89, 29.73], [-5.36, 2.36, 28.36], [-3.14, 2.9, 27.01], [-5.27, 2.31, 25.67], [-6.47, 4.34, 37.96], [-8.66, 3.79, 36.58], [-6.47, 4.34, 35.2], [-8.66, 3.79, 33.83], [-6.47, 4.34, 32.45], [-8.66, 3.79, 31.07], [-6.48, 4.34, 29.74], [-8.65, 3.79, 28.32], [-6.47, 4.3, 26.94], [-8.67, 3.79, 25.62], [-8.56, -0.72, 37.96], [-1.99, 0.9, 36.58], [-8.56, -0.72, 35.2], [-1.99, 0.9, 33.83], [-8.56, -0.72, 32.45], [-1.99, 0.9, 31.07], [-8.55, -0.73, 29.74], [-1.97, 0.9, 28.36], [-8.56, -0.7, 26.91], [-2.04, 0.93, 25.68], [-7.52, 1.81, 37.96], [-0.95, 3.43, 36.58], [-7.52, 1.81, 35.2], [-0.95, 3.43, 33.83], [-7.52, 1.81, 32.45], [-0.95, 3.43, 31.07], [-7.52, 1.81, 29.74], [-0.93, 3.43, 28.33], [-7.52, 1.78, 26.89], [-1.01, 3.46, 25.64], [-2.1, 5.42, 37.96], [-4.28, 4.88, 36.58], [-2.1, 5.42, 35.2], [-4.28, 4.88, 33.83], [-2.1, 5.42, 32.45], [-4.28, 4.88, 31.07], [-2.09, 5.41, 29.74], [-4.29, 4.88, 28.37], [-2.09, 5.46, 26.96], [-4.27, 4.87, 25.69]], "largest_force_eV_per_A": 0.048}, "run_times": ["structure search with the learned potential PET-MAD and D3 (192 atoms): 800 s on 16 vCPUs (AMD EPYC).", "r²SCAN+rVV10 potentials and edges of a bulk crystal in our DFT code (4 atoms): 3 s on 16 vCPUs (AMD EPYC).", "HSE06 band edges of a bulk crystal in our DFT code (4 atoms): 4 s on 16 vCPUs (AMD EPYC).", "r²SCAN+rVV10 relaxation of a slab in our DFT code, 8 runs (60 to 192 atoms): 49 to 3,704 s each on 16 vCPUs (AMD EPYC, Intel Xeon).", "r²SCAN+rVV10 single point of a slab in our DFT code, 2 runs (192 atoms): 601 to 707 s each on 60 vCPUs (AMD EPYC).", "r²SCAN+rVV10 single point of a slab in our DFT code, 3 runs (60 to 132 atoms): 63 to 249 s each on 16 vCPUs (AMD EPYC)."]}